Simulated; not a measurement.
{"formula": "Nb3Ga2C", "space_group": "P4_132", "property": "orbital make-up of the electronic states", "method": {"name": "r²SCAN, with Löwdin's projections of the states", "program": "our DFT code", "known_error": "In our tests on 61 crystals, our DFT code and VASP agreed within 0.05 eV on a centre and 1 point on a share nine times in ten, but another choice of orbitals often changes a share by 10 to 60% of itself, and typically moves a centre by 0.1 eV, or by 0.3 for an early metal's d and 0.7 for a metal's p."}, "notes": ["Our DFT code projects the states on free atoms' orbitals, made orthogonal by Löwdin's method, and our own script averages over energy, so counts and shares are approximate.", "A shell's centre is the mean energy of the middle 80% of its filled states, over all its element's atoms, and its marks are the means around their 10% and 90% points. Its count includes its share of the bonds, so a formally empty shell has one too.", "Energies are from the Fermi level, and states are counted down to −17 eV. A shell may have gaps between its marks, so its centre is a mean and needn't be a level. Weight in a distant band can pull a mark far out, and the centre too.", "Densities of states are of both spins, and are converged to about 5%, except beside narrow peaks and in dips. Those at the Fermi level are averaged over about 0.1 eV, so beside a steep edge they take in its tail.", "The rest of the states lies in shells that aren't named, such as most elements' outer s, or in no orbital, as between the atoms. Most metals' empty p shells aren't projected on, so their neighbours' counts and shares take in part of that weight."], "structure": {"cell": {"a": 7.058}, "sites": [["Nb", "12d", 0.125, 0.2053, 0.4553], ["Ga", "8c", 0.0693, 0.0693, 0.0693], ["C", "4a", 0.375, 0.375, 0.375]], "relaxed_in": "r²SCAN", "starting_structure": "a guess, made by putting other elements into another crystal's structure, and relaxing or resizing it with learned potentials"}, "values": {"filled_shells": {"Nb 4d": {"electrons_per_atom": 4.1, "centre_eV": -2.9, "lower_mark_eV": -7.1, "upper_mark_eV": -0.9}, "Ga 4s": {"electrons_per_atom": 0.9, "centre_eV": -7.83, "lower_mark_eV": -9.9, "upper_mark_eV": -3.6}, "Ga 4p": {"electrons_per_atom": 2.3, "centre_eV": -3.81, "lower_mark_eV": null, "upper_mark_eV": -1.5}, "C 2p": {"electrons_per_atom": 3.2, "centre_eV": -4.13, "lower_mark_eV": -5.9, "upper_mark_eV": -2.0}}, "states_at_the_fermi_level_per_eV_per_atom": 0.26, "mean_states_per_eV_per_atom_in_ranges_from_the_fermi_level": {"−1.5 to 0 eV": 0.39, "−0.3 to 0 eV": 0.26, "0 to 0.3 eV": 0.55, "0 to 1.5 eV": 0.55}, "shares_at_the_fermi_level_percent": {"Nb 4d": 82, "Ga 4p": 9, "C 2p": 4, "Ga 4s": 2, "the rest": 4}, "states_at_the_fermi_level_per_eV_per_atom_of_its_element": {"Nb 4d": 0.43, "Ga 4s": 0.012, "Ga 4p": 0.074, "C 2p": 0.06}}, "ground_state": {"method": "r²SCAN", "program": "our DFT code", "energy_above_hull_meV_per_atom": 30, "magnetic_order": "none"}, "notes_on_the_results": {"notes": ["Part of Ga 4p lies far down, among the s bands, which pull its lower mark down to −8.0 eV, so that isn't given as a value.", "Within 1.5 eV of the Fermi level the density of states, per eV and atom and averaged over about 0.1 eV, is highest (0.79) at +1.35 eV. Within 1.5 eV of the Fermi level it is lowest (0.16) at −0.65 eV."]}, "run_times": {"this_property": ["Our DFT code, r²SCAN single point with density of states (24 atoms, 5×5×5 k-mesh, 10×10×10 k-mesh for the density of states): 53 s on 16 vCPUs (AMD EPYC)."]}}